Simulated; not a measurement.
{"formula": "LaIrSiP", "space_group": "P4/nmm", "property": "orbital make-up of the electronic states", "method": {"name": "r²SCAN, with Löwdin's projections of the states", "program": "our DFT code", "known_error": "In our tests on 61 crystals, our DFT code and VASP agreed within 0.05 eV on a centre and 1 point on a share nine times in ten, but another choice of orbitals often changes a share by 10 to 60% of itself, and typically moves a centre by 0.1 eV, or by 0.3 for an early metal's d and 0.7 for a metal's p."}, "notes": ["Our DFT code projects the states on free atoms' orbitals, made orthogonal by Löwdin's method, and our own script averages over energy, so counts and shares are approximate.", "A shell's centre is the mean energy of the middle 80% of its filled states, over all its element's atoms, and its marks are the means around their 10% and 90% points. Its count includes its share of the bonds, so a formally empty shell has one too.", "Energies are from the Fermi level, and states are counted down to −12 eV, or −17 for La 5d, Si 3p and P 3p. A shell may have gaps between its marks, so its centre is a mean and needn't be a level. Weight in a distant band can pull a mark far out, and the centre too.", "Densities of states are of both spins, and are converged to about 5%, except beside narrow peaks and in dips. Those at the Fermi level are averaged over about 0.1 eV, so beside a steep edge they take in its tail.", "The rest of the states lies in shells that aren't named, such as most elements' outer s, or in no orbital, as between the atoms. Most metals' empty p shells aren't projected on, so their neighbours' counts and shares take in part of that weight.", "The d shell of La is wide enough to take in part of the neighbours' states, so its weight in the filled states and at the Fermi level can be too high.", "The f shell of La is empty in the free atom, so its count is mixed in from other states, and its weight in the filled states and at the Fermi level depends much on the projection.", "These states are calculated without spin–orbit coupling, which would split Ir 5d."], "structure": {"origin_choice": 2, "cell": {"a": 4.148, "c": 9.31}, "sites": [["La", "2c", 0.25, 0.25, 0.3037], ["Ir", "2a", 0.75, 0.25, 0], ["Si", "2c", 0.25, 0.25, 0.872], ["P", "2c", 0.25, 0.25, 0.632]], "relaxed_in": "r²SCAN", "starting_structure": "a guess, made by putting other elements into another crystal's structure, and relaxing or resizing it with learned potentials"}, "values": {"filled_shells": {"La 5d": {"electrons_per_atom": 2.0, "centre_eV": null, "lower_mark_eV": null, "upper_mark_eV": -0.7}, "La 4f": {"electrons_per_atom": 0.2, "centre_eV": -2.0, "lower_mark_eV": -5.8, "upper_mark_eV": -0.3}, "Ir 5d": {"electrons_per_atom": 8.1, "centre_eV": -3.64, "lower_mark_eV": -6.2, "upper_mark_eV": -1.8}, "Si 3p": {"electrons_per_atom": 2.7, "centre_eV": null, "lower_mark_eV": null, "upper_mark_eV": -1.9}, "P 3p": {"electrons_per_atom": 3.8, "centre_eV": -2.73, "lower_mark_eV": -5.6, "upper_mark_eV": -1.2}}, "states_at_the_fermi_level_per_eV_per_atom": 0.34, "mean_states_per_eV_per_atom_in_ranges_from_the_fermi_level": {"−1.5 to 0 eV": 0.29, "−0.3 to 0 eV": 0.33, "0 to 0.3 eV": 0.32, "0 to 1.5 eV": 0.39}, "shares_at_the_fermi_level_percent": {"La 5d": 27, "Ir 5d": 19, "P 3p": 18, "Si 3p": 11, "La 4f": 7, "the rest": 18}, "states_at_the_fermi_level_per_eV_per_atom_of_its_element": {"La 5d": 0.36, "La 4f": 0.09, "Ir 5d": 0.26, "Si 3p": 0.15, "P 3p": 0.25}}, "ground_state": {"method": "r²SCAN", "program": "our DFT code", "energy_above_hull_meV_per_atom": 0, "magnetic_order": "none"}, "notes_on_the_results": {"notes": ["Part of La 5d lies far down, among the s bands, which pull its lower mark down to −9.3 eV, and can pull its centre too, which comes out at −3.31 eV, so neither is given as a value.", "Part of Si 3p lies far down, among the s bands, which pull its lower mark down to −8.7 eV, and can pull its centre too, which comes out at −4.82 eV, so neither is given as a value.", "Within 1.5 eV of the Fermi level the density of states, per eV and atom and averaged over about 0.1 eV, is highest (0.64) at +0.95 eV. Within 1.5 eV of the Fermi level it is lowest (0.14) at −0.85 eV."]}, "run_times": {"this_property": ["Our DFT code, r²SCAN single point with density of states (8 atoms, 324 k-points, 1,792-point k-mesh for the density of states): 11 s on 16 vCPUs (AMD EPYC)."]}}